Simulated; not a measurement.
{"material": "Fm-3m SrO(100) on P6₃/mmc BaAgSb(10-10)", "family": "junctions of semiconductors and insulators", "design": {"substrate": "BaAgSb", "film": "SrO", "fit": 1}, "method": "One abrupt interface between two stoichiometric slabs in vacuum, at 0 K, with the film strained to the substrate. Indices are on the axes of each space group's standard setting. Each crystal was relaxed beforehand in r²SCAN+rVV10 in VASP. The learned potential PET-MAD ranked its faces and endings, and with D3 chose the arrangement, and but for magnetic metals and some other magnets set the film's thinning and inner displacements and each slab's far face, which DFT holds as they are. r²SCAN+rVV10 in our DFT code (PAW, 480 eV, dipole correction) relaxed up to 6 Å on each side of the interface, and the same atoms of each slab alone, for up to three pairs of endings. The values are those of the pair with the highest work of separation less the cost of its two cuts, which is the potential's less what the bare slabs gain in DFT. Band edges are those of the unstrained bulk crystals in HSE06, plus any spin–orbit shift from r²SCAN in VASP, lined up by the atoms' potentials in each slab's middle, and followed to the interface along any field there.", "check_against_measurements": {"summary": "The valence offsets were compared with published measurements on 103 pairs, whatever face was measured, and the conduction offsets on 40, many of them derived from measured gaps. They were 0.91 and 0.93 eV off (root mean square). Half of the valence offsets were within 0.38 eV, but 19 missed by over 1 eV, and the worst by 3.9 eV. Sorted afterwards, those with a face that is said to be made neutral by a partly filled plane, or with a warning of a field, did no better than predicting no change, and those with a gap of over 6 eV were about 1.2 eV off. The work and the dipole are unchecked. About a fifth of the library was added after this comparison: most of its magnets, ordered alloys and semimetals, every crystal of over 24 atoms, and those with Pr, Nd or a noble gas.", "properties": {"valence offset": {"bar": "missed, with a mean error in a change of 0.92 eV, against a bar of 0.35 and 1.76 for predicting no change", "least_change_taken_as_resolved": "0.95 eV"}, "conduction offset": {"bar": "missed, with a mean error in a change of 0.70 eV, against a bar of 0.35 and 1.42 for predicting no change", "least_change_taken_as_resolved": "0.95 eV"}}}, "known_limit": "Our DFT code often warns that a k-mesh, which is shifted off Γ, lacks the crystal's symmetry. For 107 bulk crystals with that warning, the HSE06 gaps were within 0.1 eV of VASP's. Its effect on the slabs is untested.", "warnings": ["Nothing tests how far the two crystals would react in time, or whether this interface could be grown. Other faces, endings or oxygen contents can give very different values."], "substrate": {"formula": "BaAgSb", "space_group": "P6_3/mmc", "lattice_lengths_A": [4.844, 4.844, 9.208], "face": "(10-10)", "cells_in_the_ending": 1, "outer_planes_before_relaxing": "Ag, Sb at 1.4 Å, Ba₂ at 2.8 Å", "on_the_relaxed_bare_face": "each element's outermost atom lies at a depth of 0.0 Å for Ag, 1.0 Å for Sb and 2.5 Å for Ba", "hse06_gap_eV": 0.35, "r2scan_rvv10_gap_without_spin_orbit_coupling_eV": 0.26, "spin_orbit_coupling_included": true, "bare_ionisation_energy_eV": 3.43, "bare_electron_affinity_eV": 3.07}, "film": {"formula": "SrO", "space_group": "Fm-3m", "lattice_lengths_A": [5.149, 5.149, 5.149], "face": "(100)", "cells_in_the_ending": 1, "outer_planes_before_relaxing": "SrO, SrO at 2.6 Å", "on_the_relaxed_bare_face": "each element's outermost atom lies at a depth of 0.0 Å for Sr and 0.1 Å for O", "note": "The lattice lengths are the unstrained crystal's, and the bare levels the strained film's.", "hse06_gap_eV": 4.77, "r2scan_rvv10_gap_without_spin_orbit_coupling_eV": 3.75, "spin_orbit_coupling_included": true, "bare_ionisation_energy_eV": 4.87, "bare_electron_affinity_eV": 0.1}, "fit": "10 cells of SrO(100) on 3 of BaAgSb(10-10), with [001] along [1-21-3], in 133.8 Å² and 248 atoms; the film is strained by +4.6% and −3.5% in the plane and −0.3% along its normal", "values": {"valence_offset_eV": -2.68, "conduction_offset_eV": 1.74, "work_of_separation_J_per_m2": 0.45, "shortest_distance_across_A": 2.26, "interface_dipole_eV": -1.23, "alignment": "straddling (type I), with the lower conduction edge in BaAgSb and the higher valence edge in BaAgSb"}, "standard_errors": {}, "definitions": {"valence_offset_eV": "The film's valence edge less the substrate's.", "conduction_offset_eV": "The film's conduction edge less the substrate's.", "work_of_separation_J_per_m2": "The energy to part the interface into two relaxed slabs, with the film still strained.", "shortest_distance_across_A": "The shortest distance between an atom of the substrate and one of the film.", "interface_dipole_eV": "How far joining raises the film's levels against the substrate's, from where a common vacuum level puts them."}, "search": ["the learned potential PET-MAD, with D3's dispersion, relaxed 32 placings, and has a work of separation of 0.48 J/m² for this one", "BaAgSb ends, before relaxing and in one cell of its face, in Ag, Sb at 1.4 Å, Ba₂ at 2.8 Å", "SrO ends, before relaxing and in one cell of its face, in SrO, SrO at 2.6 Å"], "other_endings": [], "bonding": "shortest distance across 2.26 Å (O–Ag, the film's atom first); contacts within 1.17 times their covalent radii and 0.7 Å of both atoms' shortest: O–Ag 2.2 per nm² at 2.26–2.38 Å, Sr–Ag 0.7 per nm² at 2.97 Å, Sr–Sb 1.5 per nm² at 3.51–3.75 Å", "structure": {"cell_A": [[4.844, 9.208, 0.0], [-9.688, 9.208, 0.0], [0.0, 0.0, 57.6]], "symbols": "Ag Sb Ba Ba Ag Sb Ag Sb Ba Ba Ag Sb Ag Sb Ba Ba Ag Sb Ag Sb Ba Ba Ag Sb Ag Sb Ba Ba Ag Sb Ag Sb Ba Ba Sb Ag Ag Sb Ba Ba Ag Sb Ag Sb Ba Ba Ag Sb Ag Sb Ba Ba Ag Sb Ag Sb Ba Ba Ag Sb Ag Sb Ba Ba Ag Sb Ag Sb Ba Ba Sb Ag Ag Sb Ba Ba Ag Sb Ag Sb Ba Ba Ag Sb Ag Sb Ba Ba Ag Sb Ag Sb Ba Ba Ag Sb Ag Sb Ba Ba Ag Sb Ag Sb Ba Ba Sb Ag Sr O Sr O Sr O Sr O Sr O Sr O Sr O Sr O Sr O Sr O Sr O Sr O Sr O Sr O Sr O Sr O Sr O Sr O Sr O Sr O Sr O Sr O Sr O Sr O Sr O Sr O Sr O Sr O Sr O Sr O Sr O Sr O Sr O Sr O Sr O Sr O Sr O Sr O Sr O Sr O Sr O Sr O Sr O Sr O Sr O Sr O Sr O Sr O Sr O Sr O Sr O Sr O Sr O Sr O Sr O Sr O Sr O Sr O Sr O Sr O Sr O Sr O Sr O Sr O Sr O Sr O Sr O Sr O Sr O Sr O", "substrate_atoms": 108, "positions_from_the_learned_potential_A": [[-2.42, 16.11, 7.0], [-4.84, 16.11, 8.06], [-2.42, 9.2, 9.55], [-2.42, 13.82, 9.55], [-4.84, 6.91, 10.87], [0.0, 11.51, 10.8], [-2.42, 11.51, 12.29], [-7.27, 6.91, 12.26], [-4.84, 9.21, 13.67], [-4.84, 13.81, 13.67], [-2.42, 16.11, 15.07], [-2.42, 11.51, 15.07], [-4.84, 11.51, 16.47], [-4.84, 16.11, 16.47], [-2.42, 9.21, 17.86], [-2.42, 13.81, 17.86], [-4.84, 6.91, 19.26], [-0.0, 11.51, 19.26], [-2.42, 11.51, 20.66], [-7.27, 6.91, 20.66], [-4.84, 9.21, 22.06], [-4.84, 13.81, 22.06], [-2.42, 16.11, 23.46], [-2.42, 11.51, 23.46], [-4.84, 11.51, 24.86], [-4.84, 16.11, 24.86], [-2.42, 9.21, 26.25], [-2.42, 13.81, 26.25], [-4.87, 6.85, 27.64], [0.04, 11.5, 27.66], [-2.42, 11.51, 28.98], [-2.46, 16.07, 29.15], [-4.86, 9.18, 30.18], [-4.86, 13.72, 30.5], [-2.48, 11.44, 31.73], [-4.77, 10.78, 33.03], [2.42, 6.9, 7.0], [0.0, 6.9, 8.06], [-7.26, 9.2, 9.55], [2.42, 4.61, 9.55], [-4.84, 16.12, 10.87], [-4.84, 11.51, 10.8], [-7.26, 11.51, 12.29], [2.42, 6.91, 12.26], [-9.69, 9.21, 13.67], [0.0, 4.6, 13.67], [2.42, 6.91, 15.07], [-7.27, 11.51, 15.07], [0.0, 2.3, 16.47], [0.0, 6.91, 16.47], [-7.27, 9.21, 17.86], [-7.27, 13.81, 17.86], [-4.84, 16.11, 19.26], [-4.84, 11.51, 19.26], [-7.27, 11.51, 20.66], [2.42, 6.91, 20.66], [-9.69, 9.21, 22.06], [0.0, 4.6, 22.06], [2.42, 6.91, 23.46], [-7.27, 11.51, 23.46], [0.0, 2.3, 24.86], [0.0, 6.91, 24.86], [-7.27, 9.21, 26.25], [-7.27, 13.81, 26.25], [-4.85, 16.1, 27.67], [-4.85, 11.55, 27.62], [-7.27, 11.52, 29.03], [2.44, 6.91, 29.16], [-0.04, 0.08, 30.5], [-0.02, 4.63, 30.23], [-7.2, 11.32, 31.78], [0.33, 3.22, 33.06], [-2.42, 6.9, 7.0], [-4.84, 6.9, 8.06], [2.43, 9.2, 9.55], [-2.42, 4.61, 9.55], [0.0, 6.91, 10.87], [0.0, 2.3, 10.8], [-2.42, 2.3, 12.29], [-2.42, 6.91, 12.26], [0.0, 9.21, 13.67], [-4.84, 4.6, 13.67], [-2.42, 6.91, 15.07], [2.42, 11.51, 15.07], [0.0, 11.51, 16.47], [-4.84, 6.91, 16.47], [2.42, 9.21, 17.86], [-2.42, 4.6, 17.86], [-0.0, 6.91, 19.26], [-0.0, 2.3, 19.26], [-2.42, 2.3, 20.66], [-2.42, 6.91, 20.66], [0.0, 9.21, 22.06], [-4.84, 4.6, 22.06], [-2.42, 6.91, 23.46], [2.42, 11.51, 23.46], [0.0, 11.51, 24.86], [-4.84, 6.91, 24.86], [2.42, 9.21, 26.25], [-2.42, 4.6, 26.25], [0.03, 6.94, 27.64], [-0.02, 2.27, 27.66], [-2.42, 2.31, 29.2], [-2.42, 6.91, 29.1], [0.02, 9.22, 30.41], [-0.01, 13.78, 30.39], [-2.35, 2.5, 32.04], [-0.12, 11.47, 33.02], [-2.29, 8.91, 50.6], [-3.51, 6.6, 50.53], [-3.5, 6.61, 48.06], [-2.29, 8.91, 48.07], [-2.29, 8.91, 45.5], [-3.5, 6.61, 45.5], [-3.5, 6.61, 42.93], [-2.29, 8.91, 42.93], [-2.29, 8.91, 40.36], [-3.5, 6.61, 40.36], [-3.5, 6.65, 37.8], [-2.29, 8.95, 37.73], [-2.25, 8.89, 35.13], [-3.51, 6.66, 35.32], [2.07, 6.15, 50.6], [0.85, 3.84, 50.53], [0.86, 3.85, 48.06], [2.06, 6.15, 48.07], [2.07, 6.15, 45.5], [0.86, 3.85, 45.5], [0.86, 3.85, 42.93], [2.07, 6.15, 42.93], [2.07, 6.15, 40.36], [0.86, 3.85, 40.36], [0.82, 3.85, 37.79], [2.05, 6.12, 37.76], [2.06, 6.18, 35.22], [0.77, 3.85, 35.23], [-1.32, 5.23, 50.6], [-2.54, 2.92, 50.53], [-2.53, 2.93, 48.06], [-1.33, 5.23, 48.07], [-1.32, 5.23, 45.5], [-2.53, 2.93, 45.5], [-2.53, 2.93, 42.93], [-1.32, 5.23, 42.93], [-1.32, 5.23, 40.36], [-2.53, 2.93, 40.36], [-2.54, 2.93, 37.85], [-1.32, 5.24, 37.79], [-1.39, 5.21, 35.22], [-2.53, 2.94, 35.48], [0.13, 13.51, 50.6], [-1.08, 11.21, 50.53], [-1.08, 11.21, 48.06], [0.13, 13.51, 48.07], [0.13, 13.52, 45.5], [-1.08, 11.21, 45.5], [-1.08, 11.21, 42.93], [0.13, 13.52, 42.93], [0.13, 13.52, 40.36], [-1.08, 11.21, 40.36], [-1.07, 11.21, 37.76], [0.12, 13.54, 37.81], [0.18, 13.59, 35.3], [-0.97, 11.23, 35.26], [-6.65, 11.67, 50.6], [-7.87, 9.36, 50.53], [-7.86, 9.37, 48.06], [-6.65, 11.67, 48.07], [-6.65, 11.67, 45.5], [-7.86, 9.37, 45.5], [-7.86, 9.37, 42.93], [-6.65, 11.67, 42.93], [-6.65, 11.67, 40.36], [-7.86, 9.37, 40.36], [-7.86, 9.37, 37.83], [-6.67, 11.69, 37.78], [-6.74, 11.69, 35.25], [-7.89, 9.34, 35.41], [-0.36, 1.54, 50.6], [3.28, 8.44, 50.53], [3.28, 8.45, 48.06], [-0.36, 1.54, 48.07], [-0.35, 1.54, 45.5], [3.28, 8.45, 45.5], [3.28, 8.45, 42.93], [-0.35, 1.54, 42.93], [-0.35, 1.54, 40.36], [3.28, 8.45, 40.36], [3.28, 8.42, 37.84], [-0.36, 1.53, 37.81], [-0.42, 1.4, 35.31], [3.29, 8.38, 35.36], [1.1, 9.83, 50.6], [-0.12, 7.52, 50.53], [-0.11, 7.53, 48.06], [1.1, 9.83, 48.07], [1.1, 9.83, 45.5], [-0.11, 7.53, 45.5], [-0.11, 7.53, 42.93], [1.1, 9.83, 42.93], [1.1, 9.83, 40.36], [-0.11, 7.53, 40.36], [-0.12, 7.53, 37.77], [1.1, 9.81, 37.81], [1.19, 9.8, 35.29], [-0.11, 7.53, 35.28], [-5.68, 7.99, 50.6], [-2.05, 14.89, 50.53], [-2.05, 14.9, 48.06], [-5.69, 7.99, 48.07], [-5.68, 7.99, 45.5], [-2.05, 14.9, 45.5], [-2.05, 14.9, 42.93], [-5.68, 7.99, 42.93], [-5.68, 7.99, 40.36], [-2.05, 14.9, 40.36], [-2.05, 14.89, 37.82], [-5.67, 8.01, 37.79], [-5.73, 7.98, 35.25], [-2.04, 14.91, 35.35], [-4.23, 16.28, 50.6], [-5.44, 13.97, 50.53], [-5.44, 13.98, 48.06], [-4.23, 16.28, 48.07], [-4.23, 16.28, 45.5], [-5.44, 13.98, 45.5], [-5.44, 13.98, 42.93], [-4.23, 16.28, 42.93], [-4.23, 16.28, 40.36], [-5.44, 13.98, 40.36], [-5.45, 13.96, 37.79], [-4.24, 16.26, 37.82], [-4.23, 16.27, 35.29], [-5.45, 13.98, 35.32], [-3.26, 12.59, 50.6], [-4.48, 10.29, 50.53], [-4.47, 10.29, 48.06], [-3.26, 12.59, 48.07], [-3.26, 12.59, 45.5], [-4.47, 10.29, 45.5], [-4.47, 10.29, 42.93], [-3.26, 12.59, 42.93], [-3.26, 12.59, 40.36], [-4.47, 10.29, 40.36], [-4.46, 10.31, 37.76], [-3.25, 12.58, 37.75], [-3.23, 12.71, 35.16], [-4.51, 10.31, 35.23]], "relaxed_positions_A": [[-2.42, 16.11, 7.0], [-4.84, 16.11, 8.06], [-2.42, 9.2, 9.55], [-2.42, 13.82, 9.55], [-4.84, 6.91, 10.87], [0.0, 11.51, 10.8], [-2.42, 11.51, 12.29], [-7.27, 6.91, 12.26], [-4.84, 9.21, 13.67], [-4.84, 13.81, 13.67], [-2.42, 16.11, 15.07], [-2.42, 11.51, 15.07], [-4.84, 11.51, 16.47], [-4.84, 16.11, 16.47], [-2.42, 9.21, 17.86], [-2.42, 13.81, 17.86], [-4.84, 6.91, 19.26], [0.0, 11.51, 19.26], [-2.42, 11.51, 20.66], [-7.27, 6.91, 20.66], [-4.84, 9.21, 22.06], [-4.84, 13.81, 22.06], [-2.42, 16.11, 23.46], [-2.42, 11.51, 23.46], [-4.84, 11.51, 24.86], [-4.84, 16.11, 24.86], [-2.42, 9.21, 26.25], [-2.42, 13.81, 26.25], [-4.86, 6.86, 27.65], [0.04, 11.51, 27.66], [-2.42, 11.51, 28.97], [-2.45, 16.08, 29.14], [-4.85, 9.18, 30.21], [-4.86, 13.72, 30.48], [-2.48, 11.44, 31.72], [-4.76, 10.79, 33.04], [2.42, 6.9, 7.0], [0.0, 6.9, 8.06], [-7.26, 9.2, 9.55], [2.42, 4.61, 9.55], [-4.84, 16.12, 10.87], [-4.84, 11.51, 10.8], [-7.26, 11.51, 12.29], [2.42, 6.91, 12.26], [-9.69, 9.21, 13.67], [0.0, 4.6, 13.67], [2.42, 6.91, 15.07], [-7.27, 11.51, 15.07], [0.0, 2.3, 16.47], [0.0, 6.91, 16.47], [-7.27, 9.21, 17.86], [-7.27, 13.81, 17.86], [-4.84, 16.11, 19.26], [-4.84, 11.51, 19.26], [-7.27, 11.51, 20.66], [2.42, 6.91, 20.66], [-9.69, 9.21, 22.06], [0.0, 4.6, 22.06], [2.42, 6.91, 23.46], [-7.27, 11.51, 23.46], [0.0, 2.3, 24.86], [0.0, 6.91, 24.86], [-7.27, 9.21, 26.25], [-7.27, 13.81, 26.25], [-4.85, 16.12, 27.68], [-4.85, 11.54, 27.61], [-7.27, 11.49, 29.01], [2.45, 6.93, 29.15], [-0.03, 0.11, 30.53], [0.0, 4.61, 30.26], [-7.18, 11.37, 31.77], [0.31, 3.16, 33.05], [-2.42, 6.9, 7.0], [-4.84, 6.9, 8.06], [2.43, 9.2, 9.55], [-2.42, 4.61, 9.55], [0.0, 6.91, 10.87], [0.0, 2.3, 10.8], [-2.42, 2.3, 12.29], [-2.42, 6.91, 12.26], [0.0, 9.21, 13.67], [-4.84, 4.6, 13.67], [-2.42, 6.91, 15.07], [2.42, 11.51, 15.07], [0.0, 11.51, 16.47], [-4.84, 6.91, 16.47], [2.42, 9.21, 17.86], [-2.42, 4.6, 17.86], [0.0, 6.91, 19.26], [0.0, 2.3, 19.26], [-2.42, 2.3, 20.66], [-2.42, 6.91, 20.66], [0.0, 9.21, 22.06], [-4.84, 4.6, 22.06], [-2.42, 6.91, 23.46], [2.42, 11.51, 23.46], [0.0, 11.51, 24.86], [-4.84, 6.91, 24.86], [2.42, 9.21, 26.25], [-2.42, 4.6, 26.25], [0.02, 6.94, 27.65], [-0.02, 2.27, 27.65], [-2.42, 2.34, 29.2], [-2.41, 6.9, 29.1], [0.04, 9.25, 30.4], [-0.01, 13.77, 30.42], [-2.37, 2.5, 32.05], [-0.14, 11.46, 33.02], [-2.3, 8.91, 50.59], [-3.51, 6.6, 50.52], [-3.51, 6.61, 48.05], [-2.3, 8.91, 48.06], [-2.3, 8.91, 45.49], [-3.51, 6.61, 45.49], [-3.51, 6.61, 42.92], [-2.3, 8.91, 42.92], [-2.3, 8.91, 40.35], [-3.51, 6.61, 40.35], [-3.5, 6.64, 37.79], [-2.3, 8.94, 37.71], [-2.26, 8.89, 35.14], [-3.51, 6.66, 35.31], [2.06, 6.15, 50.59], [0.85, 3.84, 50.52], [0.85, 3.85, 48.05], [2.06, 6.15, 48.06], [2.06, 6.15, 45.49], [0.85, 3.85, 45.49], [0.85, 3.85, 42.92], [2.06, 6.15, 42.92], [2.06, 6.15, 40.35], [0.85, 3.85, 40.35], [0.82, 3.85, 37.79], [2.04, 6.12, 37.74], [2.06, 6.16, 35.21], [0.77, 3.84, 35.21], [-1.33, 5.23, 50.59], [-2.54, 2.92, 50.52], [-2.54, 2.93, 48.05], [-1.33, 5.23, 48.06], [-1.33, 5.23, 45.49], [-2.54, 2.92, 45.49], [-2.54, 2.92, 42.92], [-1.33, 5.23, 42.92], [-1.33, 5.23, 40.35], [-2.54, 2.92, 40.35], [-2.54, 2.93, 37.84], [-1.32, 5.24, 37.77], [-1.38, 5.2, 35.21], [-2.53, 2.94, 35.48], [0.12, 13.51, 50.59], [-1.09, 11.21, 50.52], [-1.09, 11.21, 48.05], [0.12, 13.51, 48.06], [0.12, 13.51, 45.49], [-1.09, 11.21, 45.49], [-1.09, 11.21, 42.92], [0.12, 13.51, 42.92], [0.12, 13.51, 40.35], [-1.09, 11.21, 40.35], [-1.08, 11.21, 37.76], [0.12, 13.54, 37.79], [0.18, 13.58, 35.31], [-0.97, 11.23, 35.25], [-6.66, 11.67, 50.59], [-7.87, 9.36, 50.52], [-7.87, 9.37, 48.05], [-6.66, 11.67, 48.06], [-6.66, 11.67, 45.49], [-7.87, 9.37, 45.49], [-7.87, 9.37, 42.92], [-6.66, 11.67, 42.92], [-6.66, 11.67, 40.35], [-7.87, 9.37, 40.35], [-7.86, 9.37, 37.83], [-6.67, 11.69, 37.77], [-6.74, 11.69, 35.24], [-7.9, 9.33, 35.4], [-0.36, 1.54, 50.59], [3.27, 8.44, 50.52], [3.27, 8.45, 48.05], [-0.36, 1.54, 48.06], [-0.36, 1.54, 45.49], [3.27, 8.45, 45.49], [3.27, 8.45, 42.92], [-0.36, 1.54, 42.92], [-0.36, 1.54, 40.35], [3.27, 8.45, 40.35], [3.27, 8.41, 37.84], [-0.36, 1.52, 37.81], [-0.42, 1.4, 35.33], [3.28, 8.38, 35.37], [1.09, 9.83, 50.59], [-0.12, 7.52, 50.52], [-0.12, 7.53, 48.05], [1.09, 9.83, 48.06], [1.09, 9.83, 45.49], [-0.12, 7.53, 45.49], [-0.12, 7.53, 42.92], [1.09, 9.83, 42.92], [1.09, 9.83, 40.35], [-0.12, 7.53, 40.35], [-0.13, 7.52, 37.77], [1.1, 9.8, 37.79], [1.18, 9.8, 35.29], [-0.11, 7.53, 35.28], [-5.69, 7.99, 50.59], [-2.06, 14.89, 50.52], [-2.05, 14.9, 48.05], [-5.69, 7.99, 48.06], [-5.69, 7.99, 45.49], [-2.06, 14.9, 45.49], [-2.06, 14.9, 42.92], [-5.69, 7.99, 42.92], [-5.69, 7.99, 40.35], [-2.06, 14.9, 40.35], [-2.05, 14.89, 37.81], [-5.67, 8.01, 37.76], [-5.73, 7.99, 35.25], [-2.04, 14.92, 35.35], [-4.24, 16.28, 50.59], [-5.45, 13.97, 50.52], [-5.44, 13.98, 48.05], [-4.24, 16.28, 48.06], [-4.24, 16.28, 45.49], [-5.45, 13.97, 45.49], [-5.45, 13.97, 42.92], [-4.24, 16.28, 42.92], [-4.24, 16.28, 40.35], [-5.45, 13.97, 40.35], [-5.45, 13.96, 37.78], [-4.24, 16.26, 37.8], [-4.23, 16.27, 35.3], [-5.45, 13.99, 35.32], [-3.27, 12.59, 50.59], [-4.48, 10.28, 50.52], [-4.48, 10.29, 48.05], [-3.27, 12.59, 48.06], [-3.27, 12.59, 45.49], [-4.48, 10.29, 45.49], [-4.48, 10.29, 42.92], [-3.27, 12.59, 42.92], [-3.27, 12.59, 40.35], [-4.48, 10.29, 40.35], [-4.47, 10.31, 37.75], [-3.25, 12.58, 37.73], [-3.23, 12.7, 35.17], [-4.51, 10.31, 35.23]], "largest_force_eV_per_A": 0.051}, "run_times": ["structure search with the learned potential PET-MAD and D3 (248 atoms): 201 s on 16 vCPUs (Intel Xeon).", "r²SCAN+rVV10 potentials and edges of a bulk crystal in our DFT code, 2 runs (2 to 6 atoms): 6 s each on 16 vCPUs (AMD EPYC, Intel Xeon).", "HSE06 band edges of a bulk crystal in our DFT code, 2 runs (2 to 6 atoms): 6 to 11 s each on 16 vCPUs (AMD EPYC, Intel Xeon).", "r²SCAN+rVV10 relaxation of a slab in our DFT code, 3 runs (108 to 248 atoms): 109 to 1,011 s each on 16 vCPUs (AMD EPYC, Intel Xeon).", "r²SCAN+rVV10 single point of a slab in our DFT code, 3 runs (108 to 248 atoms): 41 to 1,351 s each on 16 vCPUs (Intel Xeon)."]}